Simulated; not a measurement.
{"film": "amorphous In–Zn oxide (In:Zn = 1:2)", "defect": "two H in an oxygen vacancy", "series": "Pairs of H in oxygen vacancies in amorphous In–Zn oxide (In:Zn = 1:2), from site to site", "method": "Plane-wave PAW DFT in our DFT code, at the one k-point (¼, ¼, ¼) and at the film's own fixed lattice. r²SCAN found the structures, with the middle of a smooth cutoff at 330 eV in the searches and then at 540 eV. HSE06, DD-PBE0 and HISS are single points at those structures, at 510 eV. DD-PBE0 has 1/ε∞ = 0.249 of exact exchange, by the film's calculated ε∞, and HISS is a double range-separated hybrid. An even number of electrons was relaxed without spin, and then tested for a lower magnetic state in r²SCAN, but in the hybrids only at saddles with a narrow gap. \"HSE06, relaxed\" is no single point, but has each structure converged again in HSE06. At each charge DFT relaxed starting structures about the site, and for a full shell that stayed there a learned potential proposed more. The lowest form at the site was taken, which needn't be the lowest in the cell. Where hops were searched, it then settled, step by step, into any lower minimum that it reaches with its electrons kept, either over less than 0.2 eV or, if that minimum is no hop away, by a way no higher than its lowest hop. Values are for the settled form unless they say otherwise. At charge 0 only forms with both H on metals were searched, and others may lie lower. At +2, which was searched less widely, the pair is H₂, or one H on metal with a hydroxyl near it. A hop moves an O or H by over 1.5 Å to another site, or changes what an H is bonded to. It keeps any trapped electrons at every minimum and saddle on its way, and in r²SCAN has a barrier back of at least 0.15 eV. Its barrier is r²SCAN's highest saddle over the start, with no zero-point energy or correction for images. Where it has several, those within 0.1 eV of that one were tested too, and some lower ones, as where its prefactor is large. Its rate adds the waiting time over any of them that lengthens the wait by a quarter or more in some method. An untested one may still be the slowest. A rate is along that one way, and counts no time in any minimum but the start. A hop's end may fall further. A single hop may be undone, so these aren't the activation energies of diffusion. Climbing-image nudged elastic bands (NEBs) ran towards the likeliest neighbouring minima. A saddle was sought at each hump, and any that converged was relaxed down both sides, until saddles, or NEBs with no hump, joined the two ends, or a few rounds had run. The lowest hops found are given, with each sort of end in turn. Rates are from harmonic transition-state theory with quantum modes and no thermal expansion, times Skodje and Truhlar's tunnelling factor for a parabolic barrier. A prefactor is one saddle's rate divided by exp(−barrier/kT), so it includes the zero-point energy, which the barrier leaves out. Every method's rate has r²SCAN's prefactor, in which any other mode within 15 cm⁻¹ of zero counts as 15. The modes are the whole cell's, at the lower cutoff. Structures and charges are r²SCAN's. In, Ga and Zn count as bonded to O within 2.65, 2.35 and 2.5 Å, and to H within 2.45, 2.2 and 2.25. A bond to O is broken or made if it passes that by 0.15 Å on both sides. Coordinates are in Å from the O, the vacant site, the H or the middle of two H.", "film's_making": "The film is modelled by 7 cubic, periodic and stoichiometric cells of 156 atoms, with no surface and no hydrogen of their own. A learned potential cooled each from a melt, at 10 K/ps from 1,900 to 700 K, at no pressure. 1 more of this film's cells was dropped for beginning to crystallise. r²SCAN relaxed the cells to zero pressure, though a cube keeps a shear stress of about 1 GPa, and aged them: it put a vacancy (neutral, and +2) or a proton at each O, or a hydride beside each metal atom, relaxed, undid that and relaxed again, and kept any form that was over 0.04 eV lower with no O–O or metal–metal bond. A wider search can still find lower ones. A sputtered or ALD film isn't made so, and its structure may differ.", "known_errors": "At 34 sites r²SCAN's search was repeated with twice the effort and another seed. Of their 50 lowest barriers, 37 stayed within 0.05 eV. The rest moved by a median of 24%, and three several-fold, mostly as the defect began in another form. At the full cutoff and with opposite finite differences, 12 hops' r²SCAN prefactors moved by 0.08 of a decade (root mean square; 20%), but the harmonic approximation itself wasn't tested. Converged again in cells eight times as large, in r²SCAN at the lower cutoff, 61 barriers moved by 0.10 eV (root mean square; 12% of their mean), and most where the defect rearranges the film widely. Nine more had saddles whose filled level lay over r²SCAN's conduction edge or within 0.3 eV of it, and at least four of those ionised. Even with their electrons kept at the defect, the nine fell by 25% on average (17% in HSE06 at those structures), and two by over 75%. At the same structures, 31 r²SCAN barriers differed in VASP by 0.05 eV (root mean square; 6%). Against the RPA at the same structures, 36 barriers of defects with H were on average 12% lower in r²SCAN, and 7 to 8% in HSE06 and DD-PBE0, while HISS's scattered by 12%. For 24 of bare vacancies, the root mean square difference was 5% in HSE06 and DD-PBE0, 10% in r²SCAN and 14% in HISS.", "lab_check": "We found no measured barrier or rate that is known to be this defect's, so these values are unchecked. Models of films' anneals and transistors' drift that were built on like calculations have missed their tests against measurements.", "cell": {"atoms": "In24 Zn48 O84", "side_Å": 12.46, "film's_density_g/cm³": 6.17}, "site": "cell 1, site 154 (In2Zn2), an O that was chosen at random, apart from its cell's others", "charges": [{"charge": "0", "start": {"vacant_O_site_in_the_perfect_film": {"its_metals_(and_how_many_O_each_has)": "Zn at 2.02 Å (4 O), Zn at 2.04 Å (4 O), In at 2.09 Å (5 O), In at 2.16 Å (6 O)", "Bader_charge_e": -1.29, "electron's_potential_energy_over_the_mean_at_O_eV": -0.03}, "hydrogen_is": "two H on metals", "hydrogen": [{"nearest_O_Å": 2.488, "its_metals": "Zn at 1.71 Å (5 O), Zn at 1.72 Å (4 O)", "other_H_Å": 2.454, "Bader_charge_e": -0.45}, {"nearest_O_Å": 2.747, "its_metals": "Zn at 1.78 Å (3 O), In at 1.93 Å (4 O), In at 2.17 Å (5 O)", "other_H_Å": 2.454, "Bader_charge_e": -0.49}]}, "search": "31 relaxations at neighbouring places, 20 NEBs and 34 saddles", "ionising": "It can give electrons to the conduction band, as it becomes one H on metal and a hydroxyl. In r²SCAN the lowest such way found has its top 0.82 eV over the start. That is only an upper bound, and has no rate, since the band lies well over its true edge at this k-point.", "hops": [{"hop": "H moves among the metals", "saddles_on_the_way": 1, "H_moves_Å": [2.82, 0.11], "film's_change": {"furthest_move": "O by 1.17 Å", "move_over_0.5_Å": "3 O, 1 In and 4 Zn", "bonds_broken": "1 In–O and 4 Zn–O", "bonds_made": "1 In–O and 5 Zn–O"}, "saddle": {"its_unstable_mode_moves_most": "H", "hydrogen": [{"nearest_O_Å": 2.319, "its_metals": "Zn at 1.55 Å (3 O), Zn at 1.83 Å (4 O)", "other_H_Å": 3.738, "Bader_charge_e": -0.39}, {"nearest_O_Å": 2.71, "its_metals": "Zn at 1.85 Å (3 O), In at 1.98 Å (4 O), In at 2.15 Å (5 O)", "other_H_Å": 3.738, "Bader_charge_e": -0.5}], "atoms_within_3.5_Å_of_the_moving_H_xyz": "H 0.00 0.00 0.00; Zn -0.43 -0.20 -1.48; Zn 1.30 0.45 1.20; O -1.43 -0.13 1.82; O 1.51 -1.63 0.76; O 0.49 2.24 0.92; In -0.49 -2.20 1.23; O 0.12 1.42 -2.41; Zn -1.36 1.87 1.58; O 0.10 -1.94 -2.15; Zn 0.43 2.74 -0.97; Zn 1.72 -2.20 -1.18; O -2.29 0.02 -1.99; O 1.10 0.59 3.23", "imaginary_wavenumber_cm⁻¹": 43}, "end": {"hydrogen_is": "two H on metals", "hydrogen": [{"nearest_O_Å": 2.483, "its_metals": "Zn at 1.60 Å (3 O), In at 1.83 Å (5 O)", "other_H_Å": 4.893, "Bader_charge_e": -0.41}, {"nearest_O_Å": 2.689, "its_metals": "Zn at 1.84 Å (3 O), In at 1.96 Å (4 O), In at 2.20 Å (5 O)", "other_H_Å": 4.893, "Bader_charge_e": -0.49}]}, "end_over_the_start_eV": {"r²SCAN": 0.06, "HSE06": 0.19, "DD-PBE0": 0.19, "HISS": 0.26, "HSE06, relaxed": 0.2}, "barrier_eV": {"r²SCAN": 0.35, "HSE06": 0.5, "DD-PBE0": 0.49, "HISS": 0.65, "HSE06, relaxed": 0.52}, "barrier's_range_across_methods": {"eV": 0.31, "percent_of_their_mean": 61}, "zero-point_change_eV": -0.07, "rates": {"100 °C": {"prefactor_THz": 15.0, "log10_of_the_rate_per_second": {"r²SCAN": 8.5, "HSE06": 6.4, "DD-PBE0": 6.5, "HISS": 4.3, "HSE06, relaxed": 6.2}, "range_in_decades": 4.2, "H's_rate_over_D's": 1.1}, "250 °C": {"prefactor_THz": 12.0, "log10_of_the_rate_per_second": {"r²SCAN": 9.7, "HSE06": 8.3, "DD-PBE0": 8.3, "HISS": 6.8, "HSE06, relaxed": 8.1}, "range_in_decades": 3.0, "H's_rate_over_D's": 1.0}, "400 °C": {"prefactor_THz": 10.0, "log10_of_the_rate_per_second": {"r²SCAN": 10.4, "HSE06": 9.3, "DD-PBE0": 9.3, "HISS": 8.1, "HSE06, relaxed": 9.1}, "range_in_decades": 2.3, "H's_rate_over_D's": 1.0}}}, {"hop": "H moves among the metals", "saddles_on_the_way": 1, "H_moves_Å": [2.21, 1.75], "film's_change": {"furthest_move": "O by 0.51 Å", "move_over_0.5_Å": "1 O"}, "saddle": {"its_unstable_mode_moves_most": "H", "hydrogen": [{"nearest_O_Å": 2.375, "its_metals": "Zn at 1.86 Å (5 O), In at 2.03 Å (5 O)", "other_H_Å": 2.211, "Bader_charge_e": -0.46}, {"nearest_O_Å": 2.699, "its_metals": "Zn at 1.67 Å (3 O), In at 1.84 Å (4 O)", "other_H_Å": 2.211, "Bader_charge_e": -0.47}], "atoms_within_3.5_Å_of_the_moving_H_xyz": "H 0.00 0.00 0.00; Zn 1.36 -0.96 0.04; In -1.03 1.19 -0.94; H -0.80 0.46 2.01; In 1.02 1.36 1.97; O 0.47 1.07 -2.43; O 0.88 -2.11 1.51; O 1.65 -1.42 -1.81; O 2.70 0.06 1.02; O -1.87 -0.41 -2.17; O -2.68 1.09 0.39; Zn 0.03 -0.78 -2.86; O 1.45 2.65 -0.02; Zn -1.02 -2.45 1.48; Zn -2.57 -2.00 -1.27", "imaginary_wavenumber_cm⁻¹": 143}, "end": {"hydrogen_is": "two H on metals", "hydrogen": [{"nearest_O_Å": 2.698, "its_metals": "In at 1.84 Å (5 O), In at 1.91 Å (4 O)", "other_H_Å": 2.189, "Bader_charge_e": -0.47}, {"nearest_O_Å": 2.547, "its_metals": "Zn at 1.73 Å (3 O), Zn at 1.84 Å (4 O)", "other_H_Å": 2.189, "Bader_charge_e": -0.48}]}, "end_over_the_start_eV": {"r²SCAN": 0.07, "HSE06": 0.04, "DD-PBE0": 0.04, "HISS": 0.07, "HSE06, relaxed": 0.05}, "barrier_eV": {"r²SCAN": 0.45, "HSE06": 0.47, "DD-PBE0": 0.47, "HISS": 0.52, "HSE06, relaxed": 0.48}, "barrier's_range_across_methods": {"eV": 0.07, "percent_of_their_mean": 16}, "zero-point_change_eV": -0.04, "rates": {"100 °C": {"prefactor_THz": 5.6, "log10_of_the_rate_per_second": {"r²SCAN": 6.7, "HSE06": 6.5, "DD-PBE0": 6.4, "HISS": 5.7, "HSE06, relaxed": 6.3}, "range_in_decades": 1.0, "H's_rate_over_D's": 1.4}, "250 °C": {"prefactor_THz": 4.7, "log10_of_the_rate_per_second": {"r²SCAN": 8.3, "HSE06": 8.2, "DD-PBE0": 8.2, "HISS": 7.6, "HSE06, relaxed": 8.1}, "range_in_decades": 0.7, "H's_rate_over_D's": 1.2}, "400 °C": {"prefactor_THz": 4.4, "log10_of_the_rate_per_second": {"r²SCAN": 9.3, "HSE06": 9.2, "DD-PBE0": 9.1, "HISS": 8.7, "HSE06, relaxed": 9.1}, "range_in_decades": 0.6, "H's_rate_over_D's": 1.2}}}, {"hop": "from two H on metals to H₂", "saddles_on_the_way": 1, "H_moves_Å": [0.54, 2.1], "film's_change": {"furthest_move": "In by 0.34 Å"}, "saddle": {"its_unstable_mode_moves_most": "H", "hydrogen": [{"nearest_O_Å": 2.451, "its_metals": "Zn at 1.89 Å (5 O), Zn at 1.95 Å (4 O)", "other_H_Å": 1.205, "Bader_charge_e": -0.37}, {"nearest_O_Å": 2.56, "its_metals": "Zn at 2.10 Å (3 O), In at 2.11 Å (4 O), In at 2.37 Å (5 O)", "other_H_Å": 1.205, "Bader_charge_e": -0.26}], "atoms_within_3.5_Å_of_the_moving_H_xyz": "H 0.00 0.00 0.00; H -0.82 -0.21 0.86; Zn 1.66 -0.91 -0.91; In -0.41 1.03 -1.80; In 1.75 1.33 0.88; O -2.21 1.10 -0.68; O 1.30 -2.21 0.48; Zn -0.59 -2.65 0.55; Zn -2.71 -0.48 0.46; O 1.11 0.26 2.61; Zn -1.13 0.03 2.71; O 0.30 2.87 1.03; Zn -1.81 2.61 0.61; O -2.25 -2.30 -0.31; O 3.23 -0.09 -0.02; O -0.73 -2.17 2.51; O -1.35 -0.50 -3.09", "imaginary_wavenumber_cm⁻¹": 1303}, "end": {"hydrogen_is": "H₂", "hydrogen": [{"nearest_O_Å": 2.156, "its_metals": "Zn at 2.05 Å (5 O)", "other_H_Å": 0.748, "Bader_charge_e": -0.05}, {"nearest_O_Å": 1.99, "its_metals": "Zn at 2.19 Å (4 O), Zn at 2.25 Å (5 O)", "other_H_Å": 0.748, "Bader_charge_e": 0.0}], "trapped_electrons": {"of_the_highest_filled_level": "In with 4 O has 15% (and gains 0.53 e), Zn with 3 O has 14% (and gains 0.35 e), In with 5 O has 7% (and gains 0.26 e)", "closest_of_those_metals": "Zn–In at 2.76 Å, against 2.99 in the perfect film"}}, "end_over_the_start_eV": {"r²SCAN": 0.13, "HSE06": 0.12, "DD-PBE0": 0.12, "HISS": 0.26, "HSE06, relaxed": 0.13}, "barrier_eV": {"r²SCAN": 0.9, "HSE06": 0.92, "DD-PBE0": 0.93, "HISS": 1.12, "HSE06, relaxed": 0.93}, "barrier's_range_across_methods": {"eV": 0.22, "percent_of_their_mean": 23}, "zero-point_change_eV": -0.11, "rates": {"100 °C": {"prefactor_THz": 610.0, "log10_of_the_rate_per_second": {"HSE06": 2.4, "DD-PBE0": 2.2, "HISS": -0.3, "HSE06, relaxed": 2.2}, "range_in_decades": 2.7, "H's_rate_over_D's": 5.5}, "250 °C": {"prefactor_THz": 140.0, "log10_of_the_rate_per_second": {"HSE06": 5.3, "DD-PBE0": 5.2, "HISS": 3.4, "HSE06, relaxed": 5.2}, "range_in_decades": 1.9, "H's_rate_over_D's": 2.6}, "400 °C": {"prefactor_THz": 83.0, "log10_of_the_rate_per_second": {"HSE06": 7.0, "DD-PBE0": 6.9, "HISS": 5.5, "HSE06, relaxed": 7.0}, "range_in_decades": 1.5, "H's_rate_over_D's": 2.0}}, "notes": ["At the saddle, in r²SCAN, the highest filled level lies over the conduction edge or within 0.3 eV of it, so in a larger cell the band may take its electrons.", "At the end, in r²SCAN, the highest filled level lies over the conduction edge or within 0.3 eV of it, so in a larger cell the band may take its electrons."]}]}], "note_on_the_runs": "A run of rough relaxations has up to four, with the time of all and the steps of the longest.", "run_times": ["rough r²SCAN relaxations of a search, in our DFT code, 8 runs (157 atoms): 161 to 463 s each on 8 vCPUs (AMD EPYC).", "rough r²SCAN bands, with their saddles and descents, in our DFT code, 20 runs (157 atoms): 96 to 2,790 s each on 8 vCPUs (AMD EPYC, Intel Xeon).", "r²SCAN saddle search and single point, in our DFT code, 4 runs (157 atoms): 170 to 1,000 s each on 8 vCPUs (AMD EPYC, Intel Xeon).", "single points in HSE06, DD-PBE0, HISS, with the search for lower states, in our DFT code, 4 runs (157 atoms): 545 to 3,075 s each on 16 vCPUs (AMD EPYC, Intel Xeon).", "HSE06 saddle search and single point, in our DFT code, 2 runs (157 atoms): 459 to 698 s each on 16 vCPUs (AMD EPYC).", "r²SCAN relaxation and single point, in our DFT code, 3 runs (157 atoms): 143 to 210 s each on 8 vCPUs (AMD EPYC, Intel Xeon).", "HSE06 relaxation and single point, in our DFT code, 3 runs (157 atoms): 367 to 823 s each on 16 vCPUs (AMD EPYC, Intel Xeon).", "the whole cell's rough r²SCAN force constants, by finite differences, in our DFT code, 4 runs (157 atoms): 152 to 163 s each on one H100.", "single points in HSE06, DD-PBE0, HISS, with the search for lower states, in our DFT code, 2 runs (157 atoms): 37 to 40 s each on one H100.", "HSE06 saddle search and single point, in our DFT code (157 atoms): 29 s on one H100."]}